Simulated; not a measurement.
{"film": "amorphous In–Sn–Zn oxide (In:Sn:Zn = 4:1:1)", "defect": "one H in an oxygen vacancy", "series": "Single H atoms in oxygen vacancies in amorphous In–Sn–Zn oxide (In:Sn:Zn = 4:1:1), from site to site", "method": "Plane-wave PAW DFT in our DFT code, at the one k-point (¼, ¼, ¼) and at the film's own fixed lattice. r²SCAN found the structures, with the middle of a smooth cutoff at 330 eV in the searches and then at 540 eV. HSE06, DD-PBE0 and HISS are single points at those structures, at 510 eV. DD-PBE0 has 1/ε∞ = 0.248 of exact exchange, by the film's calculated ε∞, and HISS is a double range-separated hybrid. An even number of electrons was relaxed without spin, and then tested for a lower magnetic state in r²SCAN, but in the hybrids only at saddles with a narrow gap. \"HSE06, relaxed\" is no single point, but has each structure converged again in HSE06. At each charge DFT relaxed starting structures about the site, and for a full shell that stayed there a learned potential proposed more. The lowest form at the site was taken, which needn't be the lowest in the cell. Where hops were searched, it then settled, step by step, into any lower minimum that it reaches with its electrons kept, either over less than 0.2 eV or, if that minimum is no hop away, by a way no higher than its lowest hop. Values are for the settled form unless they say otherwise. Only forms with the H on metal were searched, and a hydroxyl beside trapped electrons may lie lower, as one did by 1.1 eV in r²SCAN in a cell of amorphous SnO₂. Further electrons count as the defect's if a metal within 4.2 Å of the H has a good share of them, so their trap may be a new bond beside it. Some starts at −1 moved metals, an O or the H by 1 to 3 Å to make room for one, and how fast such a form arises is unknown. The learned potential followed up only the first round of those starts, and only where that gave a new or lower form. A hop moves an O or H by over 1.5 Å to another site, or changes what an H is bonded to. It keeps any trapped electrons at every minimum and saddle on its way, and in r²SCAN has a barrier back of at least 0.15 eV. Its barrier is r²SCAN's highest saddle over the start, with no zero-point energy or correction for images. Where it has several, those within 0.1 eV of that one were tested too, and some lower ones, as where its prefactor is large. Its rate adds the waiting time over any of them that lengthens the wait by a quarter or more in some method. An untested one may still be the slowest. A rate is along that one way, and counts no time in any minimum but the start. A hop's end may fall further. A single hop may be undone, so these aren't the activation energies of diffusion. Climbing-image nudged elastic bands (NEBs) ran towards the likeliest neighbouring minima. A saddle was sought at each hump, and any that converged was relaxed down both sides, until saddles, or NEBs with no hump, joined the two ends, or a few rounds had run. The lowest hops found are given, with each sort of end in turn. Rates are from harmonic transition-state theory with quantum modes and no thermal expansion, times Skodje and Truhlar's tunnelling factor for a parabolic barrier. A prefactor is one saddle's rate divided by exp(−barrier/kT), so it includes the zero-point energy, which the barrier leaves out. Every method's rate has r²SCAN's prefactor, in which any other mode within 15 cm⁻¹ of zero counts as 15. The modes are the whole cell's, at the lower cutoff. Structures and charges are r²SCAN's. A metal counts as bonded to O and to H within 2.65 and 2.45 Å for In, 2.6 and 2.35 Å for Sn and 2.5 and 2.25 Å for Zn. A bond to O is broken or made if it passes that by 0.15 Å on both sides. Coordinates are in Å from the O, the vacant site, the H or the middle of two H.", "film's_making": "The film is modelled by 6 cubic and periodic cells of 150 atoms, with no surface and no hydrogen of their own. They're fully oxidised (In at +3, Sn at +4, Zn at +2), so no cation dopes them, and they have no carriers. A learned potential cooled each from a melt, at 30 K/ps from 1,900 to 700 K, at no pressure. Its cations began mixed at random, and cells so small can't show whether they would separate. r²SCAN relaxed the cells to zero pressure, though a cube keeps a shear stress, mostly of 1 to 2 GPa, and aged them: it put a vacancy (neutral, and +2) or a proton at each O, or a hydride beside each metal atom, relaxed, undid that and relaxed again, and kept forms that were over 0.04 eV lower with no O–O or metal–metal bond. A wider search can still find lower ones. A sputtered or ALD film isn't made so, and its structure may differ.", "known_errors": "A random sample of defects was repeated, across some tens of amorphous oxides of In or Sn with various other cations. At the same structures, 55 r²SCAN barriers differed in VASP by 0.04 eV (root mean square; 5% of their mean). Against the RPA at the same structures, 227 barriers differed by 14% of their mean in r²SCAN, 8% in HSE06, 7% in DD-PBE0 and 18% in HISS (root mean squares). On average r²SCAN's were 7% lower, and HISS's 7% higher. The following tests are of the same methods in amorphous In–Ga–Zn oxides, and not in this film. At 34 sites r²SCAN's search was repeated with twice the effort and another seed. Of their 50 lowest barriers, 37 stayed within 0.05 eV. The rest moved by a median of 24%, and three several-fold, mostly as the defect began in another form. At the full cutoff and with opposite finite differences, 12 hops' r²SCAN prefactors moved by 0.08 of a decade (root mean square; 20%), but the harmonic approximation itself wasn't tested. Converged again in cells eight times as large, in r²SCAN at the lower cutoff, 61 barriers moved by 0.10 eV (root mean square; 12% of their mean), and most where the defect rearranges the film widely. Nine more had saddles whose filled level lay over r²SCAN's conduction edge or within 0.3 eV of it, and at least four of those ionised. Even with their electrons kept at the defect, the nine fell by 25% on average (17% in HSE06 at those structures), and two by over 75%.", "lab_check": "Nothing that this method gives for defects in this film has been checked against measurements. Against six measured amorphous oxides with Sn or Mg, HSE06's gaps were on average 31% too narrow, and HISS's and DD-PBE0's 12 and 15% off (root mean squares). What follows is of the same method in oxides of In, Ga and Zn alone. We found no measured barrier or rate that is known to be this defect's, so these values are unchecked. Models of films' anneals and transistors' drift that were built on like calculations have missed their tests against measurements.", "cell": {"atoms": "In40 Sn10 Zn10 O90", "side_Å": 12.52, "film's_density_g/cm³": 6.72}, "site": "cell 1, site 129 (In3Sn), an O that was chosen at random, apart from its cell's others", "charges": [{"charge": "+1", "start": {"vacant_O_site_in_the_perfect_film": {"its_metals_(and_how_many_O_each_has)": "Sn at 2.02 Å (6 O), In at 2.13 Å (6 O), In at 2.20 Å (6 O), In at 2.62 Å (6 O)", "Bader_charge_e": -1.31, "electron's_potential_energy_over_the_mean_at_O_eV": 0.31}, "hydrogen_is": "H on metal", "hydrogen": [{"nearest_O_Å": 2.619, "its_metals": "Sn at 1.93 Å (5 O), In at 2.13 Å (5 O)", "Bader_charge_e": -0.5}]}, "search": "36 relaxations at neighbouring places, 20 NEBs and 30 saddles", "ionising": "It can give electrons to the conduction band, as it becomes a hydroxyl. In r²SCAN the lowest such way found has its top 1.36 eV over the start. That is only an upper bound, and has no rate, since the band lies well over its true edge at this k-point.", "hops": [{"hop": "from H on metal to a hydroxyl", "saddles_on_the_way": 1, "H_moves_Å": [2.79], "film's_change": {"furthest_move": "O by 1.07 Å", "move_over_0.5_Å": "5 O", "bonds_broken": "2 In–O and 1 Sn–O", "bonds_made": "3 In–O"}, "saddle": {"its_unstable_mode_moves_most": "H", "hydrogen": [{"nearest_O_Å": 1.389, "next_O_Å": 2.43, "between_those_O_Å": 2.8, "nearest_O's_metals": "In at 2.11 Å (5 O), In at 2.16 Å (5 O), In at 2.30 Å (6 O)", "its_metals": "Sn at 2.01 Å (5 O), In at 2.26 Å (5 O), In at 2.37 Å (5 O)", "Bader_charge_e": -0.04}], "atoms_within_3.5_Å_of_the_moving_H_xyz": "H 0.00 0.00 0.00; O 0.23 1.05 -0.88; Sn -0.87 -1.75 0.48; In 0.41 1.94 1.08; In 0.85 -0.51 -2.15; O -1.89 -0.71 -1.35; O 0.16 -2.42 -1.23; O -1.69 2.19 0.71; In 2.78 -0.87 0.71; O 2.57 1.30 0.96; O -1.99 -1.25 2.05; O 2.84 -0.29 -1.34; O 0.40 1.11 3.13; In -3.17 0.91 -0.81", "imaginary_wavenumber_cm⁻¹": 1352}, "end": {"hydrogen_is": "a hydroxyl", "hydrogen": [{"nearest_O_Å": 0.972, "next_O_Å": 2.07, "between_those_O_Å": 2.9, "nearest_O's_metals": "In at 2.21 Å (6 O), In at 2.27 Å (5 O), In at 2.30 Å (5 O)", "Bader_charge_e": 0.57}], "trapped_electrons": {"of_the_highest_filled_level": "Sn with 4 O has 26% (and gains 1.08 e)"}}, "end_over_the_start_eV": {"r²SCAN": -0.26, "HSE06": -0.25, "DD-PBE0": -0.25, "HISS": -0.01, "HSE06, relaxed": -0.28}, "barrier_eV": {"r²SCAN": 1.28, "HSE06": 1.39, "DD-PBE0": 1.4, "HISS": 1.72, "HSE06, relaxed": 1.38}, "barrier's_range_across_methods": {"eV": 0.44, "percent_of_their_mean": 30}, "zero-point_change_eV": -0.09, "rates": {"100 °C": {"prefactor_THz": 2700.0, "log10_of_the_rate_per_second": {"r²SCAN": -1.9, "HSE06": -3.3, "DD-PBE0": -3.5, "HISS": -7.8, "HSE06, relaxed": -3.3}, "range_in_decades": 5.9, "H's_rate_over_D's": 4.1}, "250 °C": {"prefactor_THz": 710.0, "log10_of_the_rate_per_second": {"r²SCAN": 2.5, "HSE06": 1.5, "DD-PBE0": 1.3, "HISS": -1.7, "HSE06, relaxed": 1.5}, "range_in_decades": 4.2, "H's_rate_over_D's": 2.1}, "400 °C": {"prefactor_THz": 460.0, "log10_of_the_rate_per_second": {"r²SCAN": 5.0, "HSE06": 4.3, "DD-PBE0": 4.1, "HISS": 1.8, "HSE06, relaxed": 4.3}, "range_in_decades": 3.3, "H's_rate_over_D's": 1.7}}}, {"hop": "from H on metal to a hydroxyl", "saddles_on_the_way": 2, "H_moves_Å": [3.39], "film's_change": {"furthest_move": "O by 1.04 Å", "move_over_0.5_Å": "3 O", "bonds_broken": "2 In–O and 1 Sn–O", "bonds_made": "1 In–O"}, "saddle": {"its_unstable_mode_moves_most": "H", "hydrogen": [{"nearest_O_Å": 1.556, "its_metals": "Sn at 1.81 Å (4 O)", "Bader_charge_e": -0.04}], "atoms_within_3.5_Å_of_the_moving_H_xyz": "H 0.00 0.00 0.00; O -0.58 0.05 -1.44; Sn 0.30 -1.42 1.08; O 1.35 -1.90 -0.78; In -1.92 1.51 -0.49; O 1.59 1.81 -0.64; In 1.98 0.09 -1.72; In -1.26 -1.94 -1.48; O -2.83 -0.05 0.74; O -0.46 2.73 0.99; O -1.19 -2.73 0.45; O -0.80 -1.11 2.72; In 1.65 2.43 1.35", "imaginary_wavenumber_cm⁻¹": 1032}, "end": {"hydrogen_is": "a hydroxyl", "hydrogen": [{"nearest_O_Å": 0.976, "next_O_Å": 1.91, "between_those_O_Å": 2.85, "nearest_O's_metals": "In at 2.14 Å (5 O), In at 2.16 Å (6 O), In at 2.50 Å (6 O)", "Bader_charge_e": 0.59}], "trapped_electrons": {"of_the_highest_filled_level": "Sn with 4 O has 25% (and gains 1.03 e), In with 5 O has 4% (and gains 0.14 e)", "closest_of_those_metals": "Sn–In at 3.42 Å, against 3.70 in the perfect film"}}, "end_over_the_start_eV": {"r²SCAN": -0.29, "HSE06": -0.39, "DD-PBE0": -0.39, "HISS": -0.25}, "barrier_eV": {"r²SCAN": 1.45, "HSE06": 1.59, "DD-PBE0": 1.59, "HISS": 1.88, "HSE06, relaxed": 1.58}, "barrier's_range_across_methods": {"eV": 0.44, "percent_of_their_mean": 27}, "zero-point_change_eV": -0.08, "rates": {"100 °C": {"prefactor_THz": 1400.0, "log10_of_the_rate_per_second": {"r²SCAN": -4.4, "HSE06": -6.3, "DD-PBE0": -6.4, "HISS": -10.3, "HSE06, relaxed": -6.2}, "range_in_decades": 5.9, "H's_rate_over_D's": 2.1}, "250 °C": {"prefactor_THz": 730.0, "log10_of_the_rate_per_second": {"r²SCAN": 0.9, "HSE06": -0.5, "DD-PBE0": -0.5, "HISS": -3.3, "HSE06, relaxed": -0.4}, "range_in_decades": 4.2, "H's_rate_over_D's": 1.6}, "400 °C": {"prefactor_THz": 580.0, "log10_of_the_rate_per_second": {"r²SCAN": 3.9, "HSE06": 2.9, "DD-PBE0": 2.8, "HISS": 0.7, "HSE06, relaxed": 2.9}, "range_in_decades": 3.3, "H's_rate_over_D's": 1.5}}, "notes": ["At the end, relaxing in HSE06 led to another structure, with a move of 0.7 Å, so that has no value."]}, {"hop": "H moves among the metals", "saddles_on_the_way": 1, "H_moves_Å": [3.54], "film's_change": {"furthest_move": "O by 1.03 Å", "move_over_0.5_Å": "2 O", "bonds_broken": "2 Zn–O", "bonds_made": "2 In–O"}, "saddle": {"its_unstable_mode_moves_most": "H", "hydrogen": [{"nearest_O_Å": 2.207, "its_metals": "Zn at 1.72 Å (4 O), In at 2.06 Å (6 O)", "Bader_charge_e": -0.4}], "atoms_within_3.5_Å_of_the_moving_H_xyz": "H 0.00 0.00 0.00; Zn 0.89 -1.17 0.89; In -1.80 0.72 0.70; O 2.20 0.07 -0.21; O -1.25 -1.14 1.56; O -0.40 2.35 0.01; In 1.60 1.72 1.01; O -0.82 -2.20 -1.46; O -2.65 0.15 -1.18; In 2.13 0.25 -2.33; Sn -1.92 -0.95 -2.60; O 1.49 -1.32 2.73; In -1.11 -3.17 0.45; O 1.01 -3.24 0.85", "imaginary_wavenumber_cm⁻¹": 168}, "end": {"hydrogen_is": "H on metal", "hydrogen": [{"nearest_O_Å": 2.479, "its_metals": "In at 2.03 Å (5 O), In at 2.04 Å (5 O), Zn at 2.05 Å (3 O)", "Bader_charge_e": -0.47}]}, "end_over_the_start_eV": {"r²SCAN": 1.8, "HSE06": 1.8, "DD-PBE0": 1.8, "HISS": 1.83, "HSE06, relaxed": 1.79}, "barrier_eV": {"r²SCAN": 2.33, "HSE06": 2.4, "DD-PBE0": 2.4, "HISS": 2.57, "HSE06, relaxed": 2.39}, "barrier's_range_across_methods": {"eV": 0.24, "percent_of_their_mean": 10}, "zero-point_change_eV": -0.03, "rates": {"100 °C": {"prefactor_THz": 43.0, "log10_of_the_rate_per_second": {"r²SCAN": -17.9, "HSE06": -18.8, "DD-PBE0": -18.8, "HISS": -21.1, "HSE06, relaxed": -18.6}, "range_in_decades": 3.2, "H's_rate_over_D's": 1.2}, "250 °C": {"prefactor_THz": 42.0, "log10_of_the_rate_per_second": {"r²SCAN": -8.9, "HSE06": -9.5, "DD-PBE0": -9.5, "HISS": -11.2, "HSE06, relaxed": -9.4}, "range_in_decades": 2.3, "H's_rate_over_D's": 1.2}, "400 °C": {"prefactor_THz": 42.0, "log10_of_the_rate_per_second": {"r²SCAN": -3.9, "HSE06": -4.3, "DD-PBE0": -4.4, "HISS": -5.6, "HSE06, relaxed": -4.3}, "range_in_decades": 1.8, "H's_rate_over_D's": 1.1}}}]}], "note_on_the_runs": "A run of rough relaxations has up to four, with the time of all and the steps of the longest.", "run_times": ["rough r²SCAN relaxations of a search, in our DFT code, 9 runs (150 atoms): 379 to 1,754 s each on 4 vCPUs (AMD EPYC, Intel Xeon).", "rough r²SCAN bands, with their saddles and descents, in our DFT code, 20 runs (150 atoms): 484 to 5,483 s each on 4 vCPUs (AMD EPYC, Intel Xeon).", "r²SCAN saddle search and single point, in our DFT code, 4 runs (150 atoms): 159 to 432 s each on 8 vCPUs (AMD EPYC, Intel Xeon).", "single points in HSE06, DD-PBE0, HISS, with the search for lower states, in our DFT code, 6 runs (150 atoms): 37 to 103 s each on one H100.", "HSE06 saddle search and single point, in our DFT code, 3 runs (150 atoms): 29 to 31 s each on one H100.", "r²SCAN relaxation and single point, in our DFT code, 3 runs (150 atoms): 144 to 242 s each on 8 vCPUs (AMD EPYC, Intel Xeon).", "HSE06 relaxation and single point, in our DFT code, 3 runs (150 atoms): 26 to 27 s each on one H100.", "the whole cell's rough r²SCAN force constants, by finite differences, in our DFT code, 4 runs (150 atoms): 180 to 190 s each on one H100."]}